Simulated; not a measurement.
{"formula": "YPt2B2", "space_group": "C2/c", "property": "orbital make-up of the electronic states", "method": {"name": "r²SCAN, with Löwdin's projections of the states", "program": "our DFT code", "known_error": "In our tests on 61 crystals, our DFT code and VASP agreed within 0.05 eV on a centre and 1 point on a share nine times in ten, but another choice of orbitals often changes a share by 10 to 60% of itself, and typically moves a centre by 0.1 eV, or by 0.3 for an early metal's d and 0.7 for a metal's p."}, "notes": ["Our DFT code projects the states on free atoms' orbitals, made orthogonal by Löwdin's method, and our own script averages over energy, so counts and shares are approximate.", "A shell's centre is the mean energy of the middle 80% of its filled states, over all its element's atoms, and its marks are the means around their 10% and 90% points. Its count includes its share of the bonds, so a formally empty shell has one too.", "Energies are from the Fermi level, and states are counted down to −12 eV, or −17 for Y 4d and B 2p. A shell may have gaps between its marks, so its centre is a mean and needn't be a level. Weight in a distant band can pull a mark far out, and the centre too.", "Densities of states are of both spins, and are converged to about 5%, except beside narrow peaks and in dips. Those at the Fermi level are averaged over about 0.1 eV, so beside a steep edge they take in its tail.", "The rest of the states lies in shells that aren't named, such as most elements' outer s, or in no orbital, as between the atoms. Most metals' empty p shells aren't projected on, so their neighbours' counts and shares take in part of that weight.", "The d shell of Y is wide enough to take in part of the neighbours' states, so its weight in the filled states and at the Fermi level can be too high.", "These states are calculated without spin–orbit coupling, which would split Pt 5d."], "values": {"filled_shells": {"Y 4d": {"electrons_per_atom": 1.9, "centre_eV": -3.35, "lower_mark_eV": -8.3, "upper_mark_eV": -0.5}, "Pt 5d": {"electrons_per_atom": 8.7, "centre_eV": -4.71, "lower_mark_eV": -7.4, "upper_mark_eV": -2.5}, "B 2p": {"electrons_per_atom": 2.6, "centre_eV": -5.01, "lower_mark_eV": -8.8, "upper_mark_eV": -1.2}}, "states_at_the_fermi_level_per_eV_per_atom": 0.4, "mean_states_per_eV_per_atom_in_ranges_from_the_fermi_level": {"−1.5 to 0 eV": 0.28, "−0.3 to 0 eV": 0.36, "0 to 0.3 eV": 0.35, "0 to 1.5 eV": 0.37}, "shares_at_the_fermi_level_percent": {"B 2p": 31, "Pt 5d": 30, "Y 4d": 28, "the rest": 12}, "states_at_the_fermi_level_per_eV_per_atom_of_its_element": {"Y 4d": 0.55, "Pt 5d": 0.29, "B 2p": 0.31}}, "structure": {"cell": {"a": 8.857, "b": 5.516, "c": 7.389, "beta": 126.69}, "sites": [["Y", "4e", 0, 0.1354, 0.25], ["Pt", "8f", 0.181, 0.346, 0.7962], ["B", "8f", 0.1015, 0.4238, 0.0218]], "relaxed_in": "r²SCAN", "starting_structure": "a guess, made by putting other elements into another crystal's structure, and relaxing or resizing it with learned potentials"}, "ground_state": {"method": "r²SCAN", "program": "our DFT code", "energy_above_hull_meV_per_atom": 68, "magnetic_order": "none"}, "notes_on_the_results": {"notes": ["Within 1.5 eV of the Fermi level the density of states, per eV and atom and averaged over about 0.1 eV, is highest (0.49) at +1.05 eV. Within 1.5 eV of the Fermi level it is lowest (0.12) at −0.70 eV."]}, "run_times": {"this_property": ["Our DFT code, r²SCAN single point with density of states (10 atoms, 8×8×8 k-mesh, 15×15×15 k-mesh for the density of states): 43 s on 16 vCPUs (AMD EPYC)."]}}